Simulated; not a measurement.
{"series": "Adsorption of O3 on α-Al₂O₃(1-102)", "what_changes": "how the surface is ended", "about": "These values are gathered from the members' own records, and the series may have further members that aren't given here. A pair of members is compared in the methods that have both. The methods disagree on it if two put it in opposite orders, each by more than any stated margin, and it's otherwise too close to tell if one is within that margin. Signs are counted likewise. A percentage is null where the mean size is within the margin. Agreement between methods doesn't show that they're right.", "quantities": [{"quantity": "adsorption energy, in eV", "methods_and_checks": ["Plane-wave PAW DFT, with one adsorbate in a periodic slab's cell. A learned potential proposed the poses, r²SCAN+rVV10 relaxed the best, and the other functionals took its lowest structure, which they relaxed again on metals and left as it was elsewhere, so another form may be lower in them. Each value is for the lowest structure found in which the adsorbate stays whole, counted from the clean slab and the free adsorbate, and is negative for binding. A member that reacted in every start, or in effect in its lowest structure, is missing. Reactions weren't searched for and no barrier was calculated, so a member with no remark on a lower product may be only metastable too. Members can also differ in their cell, as each one's coverage shows, and unlike surfaces in their slab's thickness and in how fully they're ended."], "members": [{"member": "bare α-Al₂O₃(1-102)", "note": "0.8 per nm²; O bonded to the surface's Al at 1.94 Å; its own record has a doubt", "r²SCAN+rVV10": -1.38, "rev-vdW-DF2": -1.23, "RPBE-D3": -1.0, "HSE06-D3": -0.74}, {"member": "fluorinated α-Al₂O₃(1-102), with 8.2 terminal F and 8.2 bridging F per nm²", "note": "0.8 per nm²; O bonded to the surface's Al at 1.95 Å, with 2 Al–O and 1 Al–F bonds of the slab opened; counted from a metastable form of the clean slab; its class is unchecked against measurements", "r²SCAN+rVV10": -1.03, "rev-vdW-DF2": -0.81, "RPBE-D3": -0.65, "HSE06-D3": -0.72, "ωB97M-V": -0.93}, {"member": "hydroxylated α-Al₂O₃(1-102), with 4.1 terminal OH and 4.1 bridging OH per nm²", "note": "0.8 per nm²; O bonded to the surface's Al at 1.96 Å; counted from a metastable form of the clean slab; its class is unchecked against measurements", "r²SCAN+rVV10": -1.06, "rev-vdW-DF2": -0.9, "RPBE-D3": -0.68, "HSE06-D3": -0.6, "ωB97M-V": -0.66}], "agreement": {"margin": 0.05, "all methods": {"on_each_member's_sign": {"agree": 3, "disagree": 0}, "on_each_pair's_order": {"agree": 1, "disagree": 1, "too_close_to_tell": 1}}, "rev-vdW-DF2 against r²SCAN+rVV10": {"on_each_member's_sign": {"agree": 3, "disagree": 0}, "on_each_pair's_order": {"agree": 2, "disagree": 0, "too_close_to_tell": 1}, "mean_difference": 0.177, "mean_absolute_difference_as_percent_of_the_mean_size": 15.3, "mean_absolute_difference_in_changes_between_members_as_percent_of_their_mean_size": 20.0}, "RPBE-D3 against r²SCAN+rVV10": {"on_each_member's_sign": {"agree": 3, "disagree": 0}, "on_each_pair's_order": {"agree": 2, "disagree": 0, "too_close_to_tell": 1}, "mean_difference": 0.38, "mean_absolute_difference_as_percent_of_the_mean_size": 32.9, "mean_absolute_difference_in_changes_between_members_as_percent_of_their_mean_size": 0.0}, "HSE06-D3 against r²SCAN+rVV10": {"on_each_member's_sign": {"agree": 3, "disagree": 0}, "on_each_pair's_order": {"agree": 1, "disagree": 0, "too_close_to_tell": 2}, "mean_difference": 0.47, "mean_absolute_difference_as_percent_of_the_mean_size": 40.6, "mean_absolute_difference_in_changes_between_members_as_percent_of_their_mean_size": 94.3}, "ωB97M-V against r²SCAN+rVV10": {"on_each_member's_sign": {"agree": 2, "disagree": 0}, "on_each_pair's_order": {"agree": 0, "disagree": 0, "too_close_to_tell": 1}, "mean_difference": 0.25, "mean_absolute_difference_as_percent_of_the_mean_size": 23.9, "mean_absolute_difference_in_changes_between_members_as_percent_of_their_mean_size": null}}}]}